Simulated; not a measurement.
{"series": "Paramagnetic pairs with B on a site of N in bulk hexagonal BN, at the charge 0", "what_changes": "its partner (a small v is a vacancy)", "about": "These values are gathered from the members' own records, and the series may have further members that aren't given here. A pair of members is compared in the methods that have both. The methods disagree on it if two put it in opposite orders, each by more than any stated margin, and it's otherwise too close to tell if one is within that margin. Signs are counted likewise. A percentage is null where the mean size is within the margin. Agreement between methods doesn't show that they're right.", "quantities": [{"quantity": "the principal hyperfine coupling of ¹¹B, for the shell and along the axis where it's largest in HSE06, in MHz", "methods_and_checks": ["These are calculated by DFT in VASP, in HSE06, a dielectric-dependent PBE0, r²SCAN and PBEsol, all at HSE06's static structure, with no spin–orbit coupling. Even in the hybrids, a small isotropic part can be off by tens of per cent or more for that reason, as each record's tests on radicals show. Each cell has one k-point. For the same spin density a coupling goes as 1/S. Against measured couplings, HSE06's median error in size was 7% for nuclei other than transition-metal guests' own, which passed our check, and 39% for those, which missed it: d³ and d⁵ ions were too small, and the d⁷ and d⁸ ions of Co, Ni and Cu too large."], "members": [{"member": "Be_B, S = 1/2", "HSE06": 139.0, "DD-PBE0": 140.0, "r²SCAN": 173.0, "PBEsol": 131.0}, {"member": "C_N, S = 1/2", "HSE06": 69.6, "DD-PBE0": 70.0, "PBEsol": 60.9}, {"member": "H_i, S = 1/2", "HSE06": 162.0, "DD-PBE0": 163.0, "r²SCAN": 172.0, "PBEsol": 139.0}, {"member": "Mg_B, S = 1/2", "HSE06": 215.0, "DD-PBE0": 215.0, "r²SCAN": 249.0, "PBEsol": 199.0}, {"member": "O_N, S = 1/2", "HSE06": 79.3, "DD-PBE0": 79.1, "r²SCAN": 98.0, "PBEsol": 78.1}, {"member": "Si_B, S = 1/2", "HSE06": 288.0, "DD-PBE0": 288.0, "r²SCAN": 316.0, "PBEsol": 279.0}, {"member": "v_N, S = 1/2", "HSE06": 43.1, "DD-PBE0": 43.4, "PBEsol": 40.2}]}, {"quantity": "the principal hyperfine coupling of ¹⁴N, for the shell and along the axis where it's largest in HSE06, in MHz", "methods_and_checks": ["These are calculated by DFT in VASP, in HSE06, a dielectric-dependent PBE0, r²SCAN and PBEsol, all at HSE06's static structure, with no spin–orbit coupling. Even in the hybrids, a small isotropic part can be off by tens of per cent or more for that reason, as each record's tests on radicals show. Each cell has one k-point. For the same spin density a coupling goes as 1/S. Against measured couplings, HSE06's median error in size was 7% for nuclei other than transition-metal guests' own, which passed our check, and 39% for those, which missed it: d³ and d⁵ ions were too small, and the d⁷ and d⁸ ions of Co, Ni and Cu too large."], "members": [{"member": "Be_B, S = 1/2", "HSE06": 4.1, "DD-PBE0": 4.1, "r²SCAN": 5.26, "PBEsol": 3.64}, {"member": "C_N, S = 1/2", "HSE06": 4.33, "DD-PBE0": 4.34, "r²SCAN": 4.8, "PBEsol": 3.48}, {"member": "H_i, S = 1/2", "HSE06": 6.46, "DD-PBE0": 6.45, "r²SCAN": 7.75, "PBEsol": 6.36}, {"member": "Mg_B, S = 1/2", "HSE06": 6.07, "DD-PBE0": 6.11, "r²SCAN": 7.13, "PBEsol": 5.77}, {"member": "O_N, S = 1/2", "HSE06": 6.13, "DD-PBE0": 6.17, "r²SCAN": 7.03, "PBEsol": 5.65}, {"member": "Si_B, S = 1/2", "HSE06": 10.2, "DD-PBE0": 10.2, "r²SCAN": 11.5, "PBEsol": 9.26}, {"member": "v_N, S = 1/2", "HSE06": 4.9, "DD-PBE0": 4.92, "r²SCAN": 6.11, "PBEsol": 4.33}], "agreement": {"margin": 1.0, "all methods": {"on_each_member's_sign": {"agree": 7, "disagree": 0}, "on_each_pair's_order": {"agree": 14, "disagree": 0, "too_close_to_tell": 7}}, "DD-PBE0 against HSE06": {"on_each_member's_sign": {"agree": 7, "disagree": 0}, "on_each_pair's_order": {"agree": 15, "disagree": 0, "too_close_to_tell": 6}, "mean_difference": 0.0143, "mean_absolute_difference_as_percent_of_the_mean_size": 0.3, "mean_absolute_difference_in_changes_between_members_as_percent_of_their_mean_size": 1.1}, "r²SCAN against HSE06": {"on_each_member's_sign": {"agree": 7, "disagree": 0}, "on_each_pair's_order": {"agree": 14, "disagree": 0, "too_close_to_tell": 7}, "mean_difference": 1.06, "mean_absolute_difference_as_percent_of_the_mean_size": 17.5, "mean_absolute_difference_in_changes_between_members_as_percent_of_their_mean_size": 14.4}, "PBEsol against HSE06": {"on_each_member's_sign": {"agree": 7, "disagree": 0}, "on_each_pair's_order": {"agree": 15, "disagree": 0, "too_close_to_tell": 6}, "mean_difference": -0.529, "mean_absolute_difference_as_percent_of_the_mean_size": 8.8, "mean_absolute_difference_in_changes_between_members_as_percent_of_their_mean_size": 15.7}}}]}